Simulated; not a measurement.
{"property": "energy of slip along a plane", "host": "Ru", "host_structure": "fcc", "slip": "slip by 1/6[1 1 -2] on (1 1 1)", "condition": "−2% of biaxial strain", "series": ["The slip by 1/6[1 1 -2] on (1 1 1) in fcc Ru, by biaxial strain"], "definition": "It's the generalised stacking-fault energy: the excess over the perfect crystal, for each unit of area, as the crystal above a plane slips on that below. Its highest value is the unstable fault energy, and isn't a dislocation's Peierls barrier. On the straight path the atoms and the cell relax only along the normal. No atom relaxes along the vector, and the plane keeps its smallest cell, so a lower route may exist. The strain lies in the fault's plane, and the crystal is free along the normal.", "method": "r²SCAN, with plane waves and PAW, in a leaning periodic cell of 10 atoms with no vacuum, and one slip plane in its 22 Å. The learned potential PET-MAD mapped 77 shifts, up to 0.5 Å to either side of the straight path, in the unstrained neutral crystal. It found no route over 4% lower, and r²SCAN's top fell by under 2% when it was shaken and freed sideways. The plane waves faded out smoothly about a cutoff of 450 eV, with Gaussian smearing of 0.2 eV, and energies are taken to zero width. It was relaxed on 18×18×2 (generalised) k-points, and its energy is on 33×33×4 (generalised). The DFT code's search for lower electronic states ran on each final structure, and included magnetic ones. PBEsol, RPBE and LDA repeated the highest points and the end as single points on r²SCAN's structures, at 360, 360 and 360 eV. The structures were scaled by 0.996 for PBEsol, 1.012 for RPBE and 0.990 for LDA, which brings the pure host to that functional's own volume. There is no spin–orbit coupling, and no vibration or temperature. Neighbours are listed out to 3.27 Å, or to 1.22 times the nearest one's distance if that is more.", "known_errors": "The energy of slip hasn't been checked against measurements. Cells half as long again moved six curves' tops by 0.3% on average. A search on a wider grid, with about four times the points, found no lower unbroken path for any of 20 curves drawn at random. The effect of strain or of carriers hasn't been checked against measurements.", "geometry_r2SCAN": {"vector_in_the_printed_cells_ang": [1.312, 0.757, 0.0], "its_length_ang": 1.515, "gap_between_the_atomic_planes_ang": 2.206}, "straight_path": {"highest_energy_mJ_per_m2": {"r2SCAN": 608, "PBEsol": 644, "RPBE": 555, "LDA": 667}, "agreement": "The methods agree on the sign. They span 112, or 18% of their mean size.", "its_share_of_the_vector": 0.48, "steepest_slope_r2SCAN_GPa": 13.02, "curve_r2SCAN": {"share_of_the_vector": [0.1, 0.2, 0.3, 0.4, 0.48, 0.5, 0.6, 0.7, 0.8, 0.9, 1.0], "energy_mJ_per_m2": [68.7, 238, 430, 568, 608, 606, 516, 289, -34.4, -331, -454], "restoring_stress_GPa": [8.67, 12.85, 11.54, 6.14, 0.08, -1.6, -10.58, -18.9, -21.81, -14.95, 0.0], "expansion_along_the_normal_ang": [0.0, 0.02, 0.03, 0.04, 0.05, 0.04, 0.02, -0.01, -0.05, -0.08, -0.09], "shortest_distance_across_the_plane_ang": ["Ru–Ru 2.65", "Ru–Ru 2.64", "Ru–Ru 2.65", "Ru–Ru 2.66", "Ru–Ru 2.66", "Ru–Ru 2.66", "Ru–Ru 2.64", "Ru–Ru 2.62", "Ru–Ru 2.59", "Ru–Ru 2.59", "Ru–Ru 2.62"]}, "at_the_highest_point_r2SCAN": {"on_the_coarser_mesh_mJ_per_m2": 608, "nearest_inequivalent_atoms": [{"element": "Ru", "height_ang": -3.31, "neighbours_ang": "6 Ru at 2.623, 3 Ru at 2.634, 3 Ru at 2.694", "bader_charge_e": 0.01}, {"element": "Ru", "height_ang": -1.16, "neighbours_ang": "6 Ru at 2.623, 3 Ru at 2.634, 2 Ru at 2.662, 1 Ru at 3.223, 1 Ru at 3.266", "bader_charge_e": -0.01}], "cell_ang": [[2.623, 0.0, 0.0], [1.312, 2.272, 0.0], [-0.682, 1.121, 22.105]], "atoms_ang": ["Ru 1.312 0.757 1.085", "Ru 2.623 1.515 3.283", "Ru 1.312 2.272 5.489", "Ru 1.312 0.757 7.716", "Ru 2.623 1.515 9.872", "Ru 1.941 2.635 12.188", "Ru 1.941 1.121 14.343", "Ru 0.630 1.878 16.571", "Ru 1.941 2.635 18.776", "Ru 1.941 1.121 20.975"]}}, "energy_at_the_straight_path's_end_mJ_per_m2": {"r2SCAN": -454, "PBEsol": -432, "RPBE": -399, "LDA": -440}, "perfect_crystal_r2SCAN": {"space_group": "Fm-3m (225)", "unstrained_cell_to_which_the_indices_refer": {"a_ang": 3.786, "b_ang": 3.786, "c_ang": 3.786, "alpha": 90.0, "beta": 90.0, "gamma": 90.0}, "bulk_modulus_at_fixed_shape_and_sites_GPa": 332, "stress_xx_yy_zz_GPa_tension_positive": [-17.3, -17.3, 0.0], "atoms": [{"element": "Ru", "neighbours_ang": "6 Ru at 2.623, 6 Ru at 2.676", "bader_charge_e": 0.0}]}, "run_times": ["r²SCAN relaxation of the perfect crystal, in the DFT code (1 atoms): 14 s on 8 vCPUs (AMD EPYC).", "a search of paths of slip on the learned potential PET-MAD (6 atoms): 18 s on 16 vCPUs (AMD EPYC).", "r²SCAN single points of the perfect crystal, in the DFT code (10 atoms): 388 s on 8 vCPUs (Intel Xeon).", "r²SCAN relaxations and single points along a slip, in the DFT code, 3 runs (10 atoms): 376 to 3,609 s each on 16 vCPUs (AMD EPYC, Intel Xeon, Intel Xeon 6975P-C).", "PBEsol search for the perfect crystal's volume, in the DFT code (1 atoms): 8 s on 8 vCPUs (AMD EPYC).", "PBEsol single points on r²SCAN's structures, in the DFT code (10 atoms): 287 s on 16 vCPUs (Intel Xeon).", "RPBE search for the perfect crystal's volume, in the DFT code (1 atoms): 7 s on 8 vCPUs (AMD EPYC).", "RPBE single points on r²SCAN's structures, in the DFT code (10 atoms): 271 s on 16 vCPUs (Intel Xeon).", "LDA search for the perfect crystal's volume, in the DFT code (1 atoms): 4 s on 8 vCPUs (AMD EPYC).", "LDA single points on r²SCAN's structures, in the DFT code (10 atoms): 190 s on 16 vCPUs (Intel Xeon)."]}